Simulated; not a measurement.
{"formula": "Fr2U3S6", "space_group": "C2/m", "property": "a calculation that gave no result", "of": {"calculation": "harmonic phonons", "settings": {"functional": "r2SCAN", "listed": true}}, "method": {"name": "harmonic phonons, for the crystal as relaxed in r²SCAN+rVV10", "program": "dft"}, "notes": ["The remaining notes are on the crystal's structure and ground state.", "Nearly all the compounds of Fr from which the hull is built are copies of like elements' compounds, so a missing competing phase is likelier than usual.", "A partly filled 5f shell has several states in r²SCAN, and a calculation can end in one that is up to 0.1 eV per atom above the lowest, with another gap and another ranking of the magnetic orders. In our tests, r²SCAN's volumes for metals with moments on uranium ran from 4% too small to 7% too large.", "DFT can miss strong correlation in the 5f bands of uranium, so the real states at the Fermi level may be quite different.", "r²SCAN+rVV10 can give a metal moments that are too large, or that the real one lacks, and can choose the wrong order."], "caution": "The crystal's structure or ground state is in some doubt; see the notes after the results.", "structure": {"cell": {"a": 7.116, "b": 12.324, "c": 8.655, "beta": 105.87}, "sites": [["Fr", "4g", 0, 0.1668, 0], ["U", "2c", 0, 0, 0.5], ["U", "4h", 0, 0.334, 0.5], ["S", "4i", 0.2737, 0, 0.3236], ["S", "8j", 0.2247, 0.1672, 0.6759]], "relaxed_in": "r²SCAN+rVV10", "starting_structure": "a guess, made by putting other elements into another crystal's structure, with its cell estimated from like compounds, by learned potentials and a fit to DFT's volumes"}, "ground_state": {"method": "r²SCAN+rVV10", "program": "dft", "energy_above_hull_meV_per_atom": 0, "magnetic_order": "ferromagnetic", "kind_of_order_is_decided_in_this_method": false}, "notes_on_the_results": {"notes": ["It was stopped before it finished.", "The remaining notes are on the crystal's structure and ground state.", "The ground state's moments on uranium are the spins alone, without the orbital moments that spin–orbit coupling brings. The real moments on uranium, and their order, may be quite different, and in many such metals they vanish.", "The magnetic order is undecided, since the lowest states are too close to rank with confidence.", "Spin–orbit coupling takes the ground state's density of states at the Fermi level from 0.34 to 0.45 per eV per atom."]}, "run_times": {"this_calculation": ["r²SCAN+rVV10 single point, 7 runs (11 atoms, 192 k-points, spin-polarised): 28 to 85 min each on 16 vCPUs (Intel Xeon), summing to 7.7 h.", "r²SCAN+rVV10 single point, with its SCF unconverged, 75 runs (spin-polarised): from 24 min (11 atoms, 192 k-points) to 85 min (22 atoms, 96 k-points) on 16 vCPUs (Intel Xeon), summing to 68 h.", "Together these used 1216 vCPU-hours."]}}